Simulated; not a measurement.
{"series": "Selective deposition: HfCp₂Me₂ [bis(cyclopentadienyl)dimethylhafnium] on a layer of each inhibitor on bare W(110)", "what_changes": "the inhibitor", "about": "These values are gathered from the members' own records, and the series may have further members that aren't given here. A pair of members is compared in the methods that have both. The methods disagree on it if two put it in opposite orders, each by more than any stated margin, and it's otherwise too close to tell if one is within that margin. Signs are counted likewise. A percentage is null where the mean size is within the margin. Agreement between methods doesn't show that they're right.", "quantities": [{"quantity": "the whole precursor's adsorption energy on the full layer, in eV", "methods_and_checks": ["Plane-wave PAW DFT on slabs in the DFT code. Learned potentials proposed the structures, r²SCAN+rVV10 converged them, and any other method is a single point on those. Energies have no zero-point terms. Each member has the fastest of its searched reactions, by transition-state theory at 250 °C and 10 Pa, so the sort can change along the series. A product can fall back until its by-product leaves, or until a further step uses it up, which is assumed to take a second. An H atom that splits off an arriving molecule on a metal is assumed not to return. The layer is one packing in a small periodic cell, on an ideal slab, and a missing molecule repeats in every cell. A real layer has a range of gaps, and boundaries and dirt, and can spread aside to make room. A co-reactant can also change it, as by hydrolysing a silane's remaining ligands. So these numbers don't say whether a real film grows. No barrier in a layer has been checked against a measurement. Forty cases on layers were searched again, from another seed and with twice the effort. In r²SCAN+rVV10, 76 bound states moved by 0.06 eV on average (5% of the binding), and three were lower by 0.2 to 0.9 eV. 126 reactions' tops moved by 0.15 eV (13% of their mean distance from the gas's level): 12 were lower by 0.2 to 1.3 eV, and 14 higher by 0.2 to 1.0. So the fastest rate at 250 °C moved over a hundredfold on 17 of 75 faces. Both searches share their potentials and their rules for sites, and can miss the same path. These are calculated steps on ideal slabs, and no forecast of whether or where a film grows, even where the methods agree. A rule that we built on such steps called 22 of 50 published cases of selective deposition rightly (44%), where always saying “no selectivity” gets 25."], "members": [{"member": "EtOH [ethanol]", "rev-vdW-DF2": -0.54, "optB88-vdW": -0.78}, {"member": "Hacac [acetylacetone (enol)]", "r²SCAN+rVV10": -0.68, "rev-vdW-DF2": -0.56, "optB88-vdW": -0.8}, {"member": "SiMe₂(NMe₂)₂ [bis(dimethylamino)dimethylsilane]", "r²SCAN+rVV10": -0.75, "rev-vdW-DF2": -0.64, "optB88-vdW": -0.89}, {"member": "SiMe₃(NMe₂) [(dimethylamino)trimethylsilane]", "r²SCAN+rVV10": -0.65, "rev-vdW-DF2": -0.57, "optB88-vdW": -0.82}, {"member": "butanal", "r²SCAN+rVV10": -0.52, "rev-vdW-DF2": -0.43, "optB88-vdW": -0.65}, {"member": "hexyne [3-hexyne]", "r²SCAN+rVV10": -0.63, "rev-vdW-DF2": -0.52, "optB88-vdW": -0.76}, {"member": "pyridine", "r²SCAN+rVV10": -0.69, "rev-vdW-DF2": -0.58, "optB88-vdW": -0.82}]}, {"quantity": "the energy of the fastest reaction's top on the full layer, from the reactants, in eV"}, {"quantity": "the whole precursor's adsorption energy on the layer with one molecule missing, in eV", "methods_and_checks": ["Plane-wave PAW DFT on slabs in the DFT code. Learned potentials proposed the structures, r²SCAN+rVV10 converged them, and any other method is a single point on those. Energies have no zero-point terms. Each member has the fastest of its searched reactions, by transition-state theory at 250 °C and 10 Pa, so the sort can change along the series. A product can fall back until its by-product leaves, or until a further step uses it up, which is assumed to take a second. An H atom that splits off an arriving molecule on a metal is assumed not to return. The layer is one packing in a small periodic cell, on an ideal slab, and a missing molecule repeats in every cell. A real layer has a range of gaps, and boundaries and dirt, and can spread aside to make room. A co-reactant can also change it, as by hydrolysing a silane's remaining ligands. So these numbers don't say whether a real film grows. No barrier in a layer has been checked against a measurement. Forty cases on layers were searched again, from another seed and with twice the effort. In r²SCAN+rVV10, 76 bound states moved by 0.06 eV on average (5% of the binding), and three were lower by 0.2 to 0.9 eV. 126 reactions' tops moved by 0.15 eV (13% of their mean distance from the gas's level): 12 were lower by 0.2 to 1.3 eV, and 14 higher by 0.2 to 1.0. So the fastest rate at 250 °C moved over a hundredfold on 17 of 75 faces. Both searches share their potentials and their rules for sites, and can miss the same path. These are calculated steps on ideal slabs, and no forecast of whether or where a film grows, even where the methods agree. A rule that we built on such steps called 22 of 50 published cases of selective deposition rightly (44%), where always saying “no selectivity” gets 25."], "members": [{"member": "EtOH [ethanol]", "r²SCAN+rVV10": -0.7, "rev-vdW-DF2": -0.56, "optB88-vdW": -0.8}, {"member": "Hacac [acetylacetone (enol)]", "r²SCAN+rVV10": -1.9, "rev-vdW-DF2": -1.59, "optB88-vdW": -1.56}, {"member": "SiMe₂(NMe₂)₂ [bis(dimethylamino)dimethylsilane]", "r²SCAN+rVV10": -1.92, "rev-vdW-DF2": -1.59, "optB88-vdW": -1.52}, {"member": "SiMe₃(NMe₂) [(dimethylamino)trimethylsilane]", "r²SCAN+rVV10": -1.9, "rev-vdW-DF2": -1.6, "optB88-vdW": -1.55}, {"member": "butanal", "r²SCAN+rVV10": -0.94, "rev-vdW-DF2": -0.76, "optB88-vdW": -1.05}, {"member": "hexyne [3-hexyne]", "r²SCAN+rVV10": -0.81, "rev-vdW-DF2": -0.67, "optB88-vdW": -0.94}, {"member": "pyridine", "r²SCAN+rVV10": -0.87, "rev-vdW-DF2": -0.76, "optB88-vdW": -1.04}]}, {"quantity": "the energy of the fastest reaction's top on the layer with one molecule missing, from the reactants, in eV"}]}